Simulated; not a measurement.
{"property": "segregation of a dopant, solute or vacancy to a planar fault", "host": "Al", "host_structure": "fcc", "fault": "top of the slip by 1/6[1 1 -2] on (1 1 1)", "guest": "Re on a site of Al", "series": ["Guests on sites of Al at the top of the slip by 1/6[1 1 -2] on (1 1 1) in fcc Al"], "definition": "A segregation energy is that of the cell with the guest at a site, less that with it at the reference, 10.4 Å from the fault's middle. A negative one means that the fault binds the guest. The crystal has slipped by 0.62 of the vector, where its energy is highest, so a negative one lowers the barrier to slip.", "method": "r²SCAN, with plane waves and PAW, in a fixed periodic cell of 120 sites, in which the faults lie 23 Å apart and the guest 9.8 Å from its images. The learned potential PET-MAD, which knows no charge, relaxed 15 starts, with the guest or its neighbours pushed off each site. r²SCAN relaxed every atom, from each ideal site, keeping each start's symmetry, with each atomic plane's centre held sideways. The plane waves faded out smoothly about a cutoff of 420 eV, with Gaussian smearing of 0.2 eV, and energies are taken to zero width. It was relaxed on 4×4×2 k-points, and its energy is on 10×10×3. The DFT code's search for lower electronic states ran on each final structure, on the coarser mesh, and included magnetic ones. PBEsol and RPBE repeated the main sites as single points on r²SCAN's structures, at 330 and 330 eV. The structures were scaled by 1.005 for PBEsol and 1.018 for RPBE, which brings the pure host to that functional's own volume. There is no spin–orbit coupling, and no vibration or temperature. Neighbours are listed out to 3.45 Å, or to 1.22 times the nearest one's distance if that is more.", "known_errors": "These segregation energies haven't been checked against measurements. Wider or longer cells, or denser k-meshes, moved the energies of ten substitutional solutes in nonmagnetic elemental metals by 0.005 eV (5%) on average, and at most by 0.02. Larger cells weren't tried in compounds. A search with three times the starts and no symmetry changed one of 13 cases drawn at random, none of them an interstitial, by over 0.01 eV. That was Ni in TiN, by 0.06, which can leave its site in several directions. A metal's expansion is an estimate, corrected by the finer mesh's stress and a guessed stiffness, and can differ by 0.05 Å from its relaxed structure's.", "doubts": ["Some of these results are doubtful; see the notes after them."], "segregation_energy_on_the_site_nearest_the_fault's_middle_eV": {"r2SCAN": 0.188, "PBEsol": 0.228, "RPBE": 0.228}, "agreement": "The methods agree on the sign. They span 0.04, or 19% of their mean size.", "lowest_site_near_the_fault": {"height_ang": -5.82, "segregation_energy_eV": {"r2SCAN": -0.051, "PBEsol": -0.044, "RPBE": -0.042}}, "sites": [{"height_ang": -1.19, "segregation_energy_eV": {"r2SCAN": 0.188, "PBEsol": 0.228, "RPBE": 0.228}, "r2SCAN": {"without_the_guest": {"neighbours_ang": "2 Al at 2.783, 6 Al at 2.825, 3 Al at 2.832, 1 Al at 3.283"}, "neighbours_ang": "3 Al at 2.712, 2 Al at 2.720, 2 Al at 2.729, 2 Al at 2.751, 2 Al at 2.776, 1 Al at 3.263", "move_off_the_site_ang": 0.05, "segregation_on_the_coarser_mesh_eV": 0.228}}, {"height_ang": -3.51, "segregation_energy_eV": {"r2SCAN": 0.079, "PBEsol": 0.106, "RPBE": 0.108}, "r2SCAN": {"without_the_guest": {"neighbours_ang": "9 Al at 2.824, 3 Al at 2.832"}, "neighbours_ang": "3 Al at 2.739, 2 Al at 2.745, 3 Al at 2.754, 2 Al at 2.761, 2 Al at 2.774", "move_off_the_site_ang": 0.02, "segregation_on_the_coarser_mesh_eV": 0.106}}, {"height_ang": -5.82, "segregation_energy_eV": {"r2SCAN": -0.051, "PBEsol": -0.044, "RPBE": -0.042}, "r2SCAN": {"without_the_guest": {"neighbours_ang": "12 Al at 2.825"}, "neighbours_ang": "2 Al at 2.734, 1 Al at 2.737, 6 Al at 2.752, 3 Al at 2.755", "move_off_the_site_ang": 0.02, "segregation_on_the_coarser_mesh_eV": -0.054}}, {"height_ang": -8.12, "segregation_energy_eV": {"r2SCAN": -0.027}, "r2SCAN": {"without_the_guest": {"neighbours_ang": "12 Al at 2.826"}, "neighbours_ang": "5 Al at 2.746, 4 Al at 2.753, 3 Al at 2.755", "move_off_the_site_ang": 0.0, "segregation_on_the_coarser_mesh_eV": -0.026}}, {"height_ang": -10.43, "role": "the reference", "stands_at_eV": 0.0, "r2SCAN": {"without_the_guest": {"neighbours_ang": "12 Al at 2.826"}, "neighbours_ang": "3 Al at 2.743, 3 Al at 2.749, 4 Al at 2.754, 2 Al at 2.758", "move_off_the_site_ang": 0.0}}], "change_in_the_fault's_energy_for_each_percent_of_those_sites_mJ_per_m2": {"about": "It's an estimate for dilute guests spread at random, with no segregation. One part sums the energies on the 6 atomic planes of Al nearest the fault, and is uncertain by about 3.8, from the reference alone. The other is from the fault's own stress, as each per cent changes the lattice by −0.125%, taken as alike along all axes.", "r2SCAN": 10.1, "its_parts": {"from_the_sites": 10.0, "from_the_lattice": 0.1}}, "relaxation_volume_at_the_reference_from_the_cell's_pressure_r2SCAN_ang3": -6.0, "clean_fault_r2SCAN": {"energy_mJ_per_m2": 218, "expansion_along_the_normal_ang": 0.09, "volume_for_each_site_ang3": 16.02}, "perfect_crystal_r2SCAN": {"space_group": "Fm-3m (225)", "unstrained_cell_to_which_the_indices_refer": {"a_ang": 3.995, "b_ang": 3.995, "c_ang": 3.995, "alpha": 90.0, "beta": 90.0, "gamma": 90.0}, "bulk_modulus_at_fixed_shape_and_sites_GPa": 92}, "structures_r2SCAN": {"about": "The atoms are those nearest the guest, in Å from it, with z along the fault's normal.", "cell_ang": [[8.475, -4.893, 0.0], [0.0, 9.786, 0.0], [-0.537, 1.321, 23.177]], "at_a_height_of_-1.19_ang": ["Re 0.000 0.000 0.000", "Al -1.368 -0.789 -2.203", "Al -0.504 1.309 2.321", "Al 0.882 -1.090 2.322", "Al 1.395 -0.779 -2.200", "Al 0.023 1.598 -2.201", "Al -2.727 0.042 0.047", "Al -1.327 -2.384 0.047", "Al 1.395 2.370 0.076", "Al 2.749 0.023 0.076", "Al 1.390 -2.404 0.010", "Al -1.387 2.405 0.009", "Al -1.914 -1.106 2.400", "Al 2.347 1.354 2.468", "Al 0.016 -3.321 -2.284", "Al -2.868 1.675 -2.284", "Al 2.901 1.674 -2.252", "Al -0.546 -3.591 2.430", "Al -3.385 1.323 2.428", "Al 3.714 -1.109 2.419", "Al 0.898 3.772 2.419", "Al -0.519 -0.300 4.683", "Al -1.393 0.826 -4.525", "Al 0.017 -1.619 -4.526", "Al -2.770 -3.228 -2.239", "Al -4.180 -0.784 -2.241", "Al 1.433 0.828 -4.520", "Al 4.210 -0.775 -2.237", "Al -1.398 4.048 -2.253", "Al 2.807 -3.235 -2.251"], "at_the_reference": ["Re 0.000 0.000 0.000", "Al -1.373 0.797 2.236", "Al 1.379 0.796 2.235", "Al 0.003 -1.588 2.237", "Al -1.373 -0.791 -2.244", "Al 1.379 -0.792 -2.242", "Al 0.003 1.591 -2.244", "Al -1.375 -2.384 -0.002", "Al -2.753 0.003 -0.003", "Al 1.381 -2.384 -0.002", "Al -1.374 2.389 -0.003", "Al 1.381 2.387 -0.003", "Al 2.758 0.002 -0.003", "Al -2.876 -1.660 2.303", "Al 2.881 -1.660 2.304", "Al 0.003 3.325 2.304", "Al 0.003 -3.320 -2.312", "Al -2.874 1.664 -2.312", "Al 2.880 1.663 -2.310", "Al -1.411 -0.814 4.558", "Al 0.002 1.633 4.560", "Al 1.416 -0.815 4.559", "Al -4.196 0.795 2.285", "Al 1.415 -4.030 2.286", "Al 0.003 -1.628 -4.563", "Al -2.783 3.242 2.285", "Al -1.409 0.819 -4.562", "Al 1.415 0.818 -4.562", "Al -2.783 -3.239 -2.291", "Al 2.788 3.243 2.283"]}, "notes_on_the_results": {"doubts": ["The two farthest sites differ by 0.027 eV, or 14% of the largest energy near the fault, so the reference is that uncertain."]}, "run_times": ["r²SCAN relaxation of the perfect crystal, in the DFT code (1 atoms): 9 s on 8 vCPUs (AMD EPYC).", "r²SCAN single points of the perfect crystal, in the DFT code (10 atoms): 59 s on 8 vCPUs (AMD EPYC).", "r²SCAN relaxations and single points along a slip, in the DFT code, 2 runs (10 atoms): 62 to 598 s each on 16 vCPUs (AMD EPYC).", "a search of a guest's sites and forms on the learned potential PET-MAD (120 atoms): 33 s on 16 vCPUs (Intel Xeon).", "r²SCAN runs of the wide cell without a guest, in the DFT code, 2 runs (120 atoms): 200 to 245 s each on 16 vCPUs (AMD EPYC, AMD EPYC 9755).", "r²SCAN relaxation and single point of a guest at one site, in the DFT code, 5 runs (120 atoms): 35 to 39 s each on one H100.", "PBEsol search for the perfect crystal's volume, in the DFT code (1 atoms): 4 s on 8 vCPUs (AMD EPYC).", "PBEsol single points on r²SCAN's structures, in the DFT code, 4 runs (120 atoms): 351 to 767 s each on 16 vCPUs (Intel Xeon, Intel Xeon 6975P-C).", "RPBE search for the perfect crystal's volume, in the DFT code (1 atoms): 5 s on 8 vCPUs (AMD EPYC).", "RPBE single points on r²SCAN's structures, in the DFT code, 4 runs (120 atoms): 256 to 1,059 s each on 16 vCPUs (AMD EPYC, Intel Xeon)."]}